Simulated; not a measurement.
{"series": "Pairs of Hf on a site of Si with a defect between the sites in α-quartz, at the charge -1", "what_changes": "the partner", "about": "These values are gathered from the members' own records, and the series may have further members that aren't given here. A pair of members is compared in the methods that have both. The methods disagree on it if two put it in opposite orders, each by more than any stated margin, and it's otherwise too close to tell if one is within that margin. Signs are counted likewise. A percentage is null where the mean size is within the margin. Agreement between methods doesn't show that they're right.", "quantities": [{"quantity": "the relaxation volume with the Fermi level tied to the valence band's edge, in Å³", "methods_and_checks": ["Plane-wave PAW DFT, from supercells' stresses, with each method on its own lattice. Against measurements, and as a share of their mean size, HSE06 missed the volumes of 12 dopants in Si, Ge, GaAs and diamond by 20% on average, the pressure shifts of 16 levels in Si, Ge, GaAs and InP by 19%, and the traceless dipoles of 6 defects in Si and diamond by 26%, with every clear sign right. Most of those levels' shifts are largely the band's own. No other host was checked, and so no oxide or nitride."], "members": [{"member": "an interstitial F", "HSE06": 49.5, "DD-r²SCAN": 46.1, "r²SCAN": 43.3}, {"member": "an interstitial H", "note": "This volume may depend on the supercell."}, {"member": "an interstitial O", "note": "This volume may depend on the supercell."}]}]}